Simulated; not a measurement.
{"material": "Pbcm PbO(100) on I4/mmm Na₂HgO₂(001)", "family": "junctions of semiconductors and insulators", "design": {"substrate": "Na2HgO2", "film": "PbO", "fit": 1}, "method": "One abrupt interface between two stoichiometric slabs in vacuum, at 0 K, with the film strained to the substrate. Indices are on the axes of each space group's standard setting. Each crystal was relaxed beforehand in r²SCAN+rVV10 in VASP. The learned potential PET-MAD ranked its faces and endings, and with D3 chose the arrangement, and but for magnetic metals and some other magnets set the film's thinning and inner displacements and each slab's far face, which DFT holds as they are. r²SCAN+rVV10 in our DFT code (PAW, 480 eV, dipole correction) relaxed up to 6 Å on each side of the interface, and the same atoms of each slab alone, for up to three pairs of endings. The values are those of the pair with the highest work of separation less the cost of its two cuts, which is the potential's less what the bare slabs gain in DFT. Band edges are those of the unstrained bulk crystals in HSE06, plus any spin–orbit shift from r²SCAN in VASP, lined up by the atoms' potentials in each slab's middle, and followed to the interface along any field there.", "check_against_measurements": {"summary": "The valence offsets were compared with published measurements on 103 pairs, whatever face was measured, and the conduction offsets on 40, many of them derived from measured gaps. They were 0.91 and 0.93 eV off (root mean square). Half of the valence offsets were within 0.38 eV, but 19 missed by over 1 eV, and the worst by 3.9 eV. Sorted afterwards, those with a face that is said to be made neutral by a partly filled plane, or with a warning of a field, did no better than predicting no change, and those with a gap of over 6 eV were about 1.2 eV off. The work and the dipole are unchecked. About a fifth of the library was added after this comparison: most of its magnets, ordered alloys and semimetals, every crystal of over 24 atoms, and those with Pr, Nd or a noble gas.", "properties": {"valence offset": {"bar": "missed, with a mean error in a change of 0.92 eV, against a bar of 0.35 and 1.76 for predicting no change", "least_change_taken_as_resolved": "0.95 eV"}, "conduction offset": {"bar": "missed, with a mean error in a change of 0.70 eV, against a bar of 0.35 and 1.42 for predicting no change", "least_change_taken_as_resolved": "0.95 eV"}}}, "known_limit": "Our DFT code often warns that a k-mesh, which is shifted off Γ, lacks the crystal's symmetry. For 107 bulk crystals with that warning, the HSE06 gaps were within 0.1 eV of VASP's. Its effect on the slabs is untested.", "warnings": ["Nothing tests how far the two crystals would react in time, or whether this interface could be grown. Other faces, endings or oxygen contents can give very different values."], "substrate": {"formula": "Na2HgO2", "space_group": "I4/mmm", "lattice_lengths_A": [3.349, 3.349, 13.312], "face": "(001)", "cells_in_the_ending": 1, "outer_planes_before_relaxing": "Na, O at 0.4 Å, Hg at 2.4 Å", "on_the_relaxed_bare_face": "each element's outermost atom lies at a depth of 0.0 Å for Na, 0.3 Å for O and 2.3 Å for Hg", "hse06_gap_eV": 2.79, "r2scan_rvv10_gap_without_spin_orbit_coupling_eV": 1.97, "spin_orbit_coupling_included": true, "bare_ionisation_energy_eV": 4.48, "bare_electron_affinity_eV": 1.69}, "film": {"formula": "PbO", "space_group": "Pbcm", "lattice_lengths_A": [5.915, 5.502, 4.724], "face": "(100)", "cells_in_the_ending": 1, "outer_planes_before_relaxing": "Pb₂, O₂ at 0.6 Å, O₂ at 2.2 Å, Pb₂ at 2.7 Å", "on_the_relaxed_bare_face": "each element's outermost atom lies at a depth of 0.0 Å for Pb and 0.6 Å for O", "note": "The lattice lengths are the unstrained crystal's, and the bare levels the strained film's.", "hse06_gap_eV": 2.9, "r2scan_rvv10_gap_without_spin_orbit_coupling_eV": 2.45, "spin_orbit_coupling_included": true, "bare_ionisation_energy_eV": 5.4, "bare_electron_affinity_eV": 2.5}, "fit": "3 cells of PbO(100) on 7 of Na₂HgO₂(001), with [011] along [2-10], in 78.5 Å² and 201 atoms; the film is strained by +4.3% and −3.4% in the plane and +0.7% along its normal", "values": {"valence_offset_eV": -0.51, "conduction_offset_eV": -0.4, "work_of_separation_J_per_m2": 0.26, "shortest_distance_across_A": 3.12, "interface_dipole_eV": 0.42, "alignment": "staggered (type II), with the lower conduction edge in PbO and the higher valence edge in Na₂HgO₂"}, "standard_errors": {}, "definitions": {"valence_offset_eV": "The film's valence edge less the substrate's.", "conduction_offset_eV": "The film's conduction edge less the substrate's.", "work_of_separation_J_per_m2": "The energy to part the interface into two relaxed slabs, with the film still strained.", "shortest_distance_across_A": "The shortest distance between an atom of the substrate and one of the film.", "interface_dipole_eV": "How far joining raises the film's levels against the substrate's, from where a common vacuum level puts them."}, "search": ["the learned potential PET-MAD, with D3's dispersion, relaxed 32 placings, and has a work of separation of 0.37 J/m² for this one", "Na₂HgO₂ ends, before relaxing and in one cell of its face, in Na, O at 0.4 Å, Hg at 2.4 Å", "PbO ends, before relaxing and in one cell of its face, in Pb₂, O₂ at 0.6 Å, O₂ at 2.2 Å, Pb₂ at 2.7 Å"], "other_endings": [], "bonding": "shortest distance across 3.12 Å (Pb–Na, the film's atom first); contacts within 1.17 times their covalent radii and 0.7 Å of both atoms' shortest: Pb–Na 12.7 per nm² at 3.12–3.62 Å", "structure": {"cell_A": [[3.349, 6.698, 0.0], [-10.047, 3.349, 0.0], [0.0, 0.0, 56.0]], "symbols": "Na O Hg O Na Na O Hg O Na Na O Hg O Na Na O Hg O Na Na O Hg O Na Na O Hg O Na Na O Hg O Na Na O Hg O Na Na O Hg O Na Na O Hg O Na Na O Hg O Na Na O Hg O Na Na O Hg O Na Na O Hg O Na Na O Hg O Na Na O Hg O Na Na O Hg O Na Na O Hg O Na Na O Hg O Na Na O Hg O Na Na O Hg O Na Pb Pb O O O O Pb Pb Pb Pb O O O O Pb Pb Pb Pb O O O O Pb Pb Pb Pb O O O O Pb Pb Pb Pb O O O O Pb Pb Pb Pb O O O O Pb Pb Pb Pb O O O O Pb Pb Pb Pb O O O O Pb Pb Pb Pb O O O O Pb Pb Pb Pb O O O O Pb Pb Pb Pb O O O O Pb Pb Pb Pb O O O O Pb Pb", "substrate_atoms": 105, "positions_from_the_learned_potential_A": [[-5.02, 5.02, 7.26], [-3.34, 6.7, 7.58], [-6.69, 3.35, 9.57], [-6.7, 3.35, 11.55], [-5.02, 5.02, 11.91], [-6.7, 3.35, 13.84], [-5.02, 5.02, 14.21], [-5.02, 5.02, 16.2], [-5.02, 5.02, 18.2], [-6.7, 3.35, 18.57], [-5.02, 5.02, 20.49], [-3.34, 6.7, 20.88], [-6.69, 3.34, 22.83], [-6.69, 3.33, 24.82], [-5.01, 4.99, 25.09], [-5.02, 8.37, 7.26], [-6.69, 3.35, 7.58], [-6.69, 6.7, 9.57], [-6.7, 6.7, 11.55], [-5.02, 8.37, 11.91], [-6.7, 6.7, 13.84], [-5.02, 8.37, 14.21], [-5.02, 8.37, 16.2], [-5.02, 8.37, 18.2], [-6.7, 6.7, 18.57], [-5.02, 8.37, 20.49], [-6.69, 3.35, 20.85], [-6.69, 6.69, 22.84], [-6.69, 6.69, 24.84], [-5.05, 8.36, 25.15], [-1.67, 5.02, 7.26], [0.01, 6.7, 7.58], [-3.34, 3.35, 9.57], [-3.35, 3.35, 11.55], [-1.67, 5.02, 11.91], [-3.35, 3.35, 13.84], [-1.67, 5.02, 14.21], [-1.67, 5.02, 16.2], [-1.67, 5.02, 18.2], [-3.35, 3.35, 18.57], [-1.67, 5.02, 20.5], [0.01, 6.7, 20.85], [-3.33, 3.34, 22.84], [-3.33, 3.33, 24.84], [-1.66, 5.02, 25.16], [-5.02, 1.67, 7.26], [-3.34, 3.35, 7.58], [-3.34, 6.7, 9.57], [-3.35, 6.7, 11.55], [-5.02, 1.67, 11.91], [-3.35, 6.7, 13.84], [-1.67, 8.37, 14.21], [-5.02, 1.67, 16.2], [-5.02, 1.67, 18.2], [-3.35, 6.7, 18.57], [-5.02, 1.67, 20.49], [-3.34, 3.35, 20.86], [-3.34, 6.7, 22.86], [-3.35, 6.69, 24.86], [-5.02, 1.68, 25.12], [-8.37, 5.02, 7.26], [-6.69, 6.7, 7.58], [-10.04, 3.35, 9.57], [3.35, 6.7, 11.55], [-8.37, 5.02, 11.91], [-10.05, 3.35, 13.84], [-8.37, 5.02, 14.21], [-8.37, 5.02, 16.2], [-8.37, 5.02, 18.2], [-10.05, 3.35, 18.57], [-8.37, 5.03, 20.49], [-6.69, 6.7, 20.86], [-10.03, 3.35, 22.83], [-6.69, 10.04, 24.82], [-8.34, 5.01, 25.15], [1.68, 5.02, 7.26], [-10.04, 3.35, 7.58], [0.01, 3.35, 9.57], [-0.0, 3.35, 11.55], [1.67, 5.02, 11.91], [0.0, 3.35, 13.84], [1.67, 5.02, 14.21], [1.67, 5.02, 16.2], [1.67, 5.02, 18.2], [0.0, 3.35, 18.57], [1.68, 5.02, 20.49], [-10.04, 3.35, 20.85], [0.0, 3.33, 22.86], [0.01, 3.32, 24.86], [1.67, 5.03, 25.06], [-1.67, 1.67, 7.26], [0.01, 3.35, 7.58], [0.01, 6.7, 9.57], [-0.0, 6.7, 11.55], [-1.67, 1.67, 11.91], [0.0, 6.7, 13.84], [-1.67, 1.67, 14.21], [-1.67, 1.67, 16.2], [-1.67, 1.67, 18.2], [0.0, 6.7, 18.57], [-1.67, 1.67, 20.49], [0.01, 3.35, 20.88], [0.0, 6.7, 22.83], [-0.01, 6.69, 24.82], [-1.67, 1.63, 25.14], [-0.38, 4.47, 48.74], [-2.06, 0.95, 48.74], [-0.84, 6.61, 48.15], [1.75, 5.51, 48.14], [-7.74, 6.07, 46.61], [-0.28, 3.82, 46.6], [1.85, 4.86, 46.01], [0.18, 1.68, 46.01], [-0.4, 4.49, 42.77], [-2.07, 0.99, 42.77], [-0.86, 6.65, 42.18], [1.73, 5.54, 42.18], [-7.76, 6.09, 40.63], [-0.3, 3.85, 40.62], [1.84, 4.9, 40.03], [0.16, 1.7, 40.03], [-0.4, 4.49, 36.82], [-2.07, 0.99, 36.82], [-0.86, 6.65, 36.22], [1.73, 5.54, 36.22], [-7.76, 6.09, 34.67], [-0.3, 3.85, 34.67], [1.84, 4.9, 34.08], [0.16, 1.7, 34.08], [-0.28, 4.12, 30.85], [1.39, 7.31, 30.82], [-0.72, 6.26, 30.25], [1.86, 5.16, 30.25], [-7.61, 5.73, 28.69], [-0.16, 3.45, 28.74], [1.94, 4.49, 28.12], [0.28, 1.32, 28.11], [-4.84, 3.35, 48.74], [-3.17, 6.54, 48.74], [-5.3, 5.5, 48.15], [-2.72, 4.39, 48.14], [-2.16, 1.61, 46.61], [-4.75, 2.7, 46.6], [-2.62, 3.75, 46.01], [-0.93, 7.26, 46.01], [-4.86, 3.38, 42.77], [-3.19, 6.57, 42.77], [-5.32, 5.53, 42.18], [-2.73, 4.42, 42.18], [-2.18, 1.63, 40.63], [-4.76, 2.74, 40.62], [-2.63, 3.78, 40.03], [-0.95, 7.29, 40.03], [-4.86, 3.38, 36.82], [-3.19, 6.57, 36.82], [-5.32, 5.53, 36.22], [-2.73, 4.42, 36.22], [-2.18, 1.63, 34.67], [-4.76, 2.74, 34.67], [-2.63, 3.78, 34.08], [-0.95, 7.29, 34.08], [-4.72, 3.02, 30.82], [-3.06, 6.2, 30.86], [-5.2, 5.17, 30.26], [-2.62, 4.06, 30.24], [-2.05, 1.25, 28.66], [-4.62, 2.37, 28.67], [-2.5, 3.41, 28.09], [-0.84, 6.9, 28.1], [-5.96, 8.93, 48.74], [-7.64, 5.42, 48.74], [0.28, 1.03, 48.15], [-7.18, 3.28, 48.14], [-3.27, 7.19, 46.61], [-5.86, 8.28, 46.6], [-7.08, 2.63, 46.01], [-5.4, 6.14, 46.01], [-5.98, 8.96, 42.77], [-7.65, 5.45, 42.77], [0.26, 1.06, 42.18], [-7.2, 3.3, 42.18], [-3.29, 7.21, 40.63], [-5.88, 8.32, 40.62], [-7.1, 2.66, 40.03], [-5.42, 6.17, 40.03], [-5.98, 8.96, 36.82], [-7.65, 5.45, 36.82], [0.26, 1.06, 36.22], [-7.2, 3.3, 36.22], [-3.29, 7.21, 34.67], [-5.88, 8.32, 34.67], [-7.1, 2.66, 34.08], [-5.42, 6.17, 34.08], [-5.84, 8.59, 30.82], [-7.53, 5.09, 30.84], [-9.67, 4.02, 30.24], [-7.07, 2.96, 30.23], [-3.17, 6.88, 28.74], [-5.77, 7.95, 28.68], [-3.61, 9.01, 28.1], [-5.27, 5.83, 28.12]], "relaxed_positions_A": [[-5.02, 5.02, 7.26], [-3.34, 6.7, 7.58], [-6.69, 3.35, 9.57], [-6.7, 3.35, 11.55], [-5.02, 5.02, 11.91], [-6.7, 3.35, 13.84], [-5.02, 5.02, 14.21], [-5.02, 5.02, 16.2], [-5.02, 5.02, 18.2], [-6.7, 3.35, 18.57], [-5.02, 5.02, 20.5], [-3.34, 6.7, 20.89], [-6.7, 3.34, 22.83], [-6.69, 3.33, 24.81], [-5.0, 4.99, 25.11], [-5.02, 8.37, 7.26], [-6.69, 3.35, 7.58], [-6.69, 6.7, 9.57], [-6.7, 6.7, 11.55], [-5.02, 8.37, 11.91], [-6.7, 6.7, 13.84], [-5.02, 8.37, 14.21], [-5.02, 8.37, 16.2], [-5.02, 8.37, 18.2], [-6.7, 6.7, 18.57], [-5.02, 8.37, 20.5], [-6.7, 3.35, 20.86], [-6.69, 6.69, 22.86], [-6.69, 6.69, 24.84], [-5.05, 8.37, 25.17], [-1.67, 5.02, 7.26], [0.01, 6.7, 7.58], [-3.34, 3.35, 9.57], [-3.35, 3.35, 11.55], [-1.67, 5.02, 11.91], [-3.35, 3.35, 13.84], [-1.67, 5.02, 14.21], [-1.67, 5.02, 16.2], [-1.67, 5.02, 18.2], [-3.35, 3.35, 18.57], [-1.67, 5.02, 20.51], [0.0, 6.7, 20.86], [-3.34, 3.34, 22.85], [-3.33, 3.33, 24.83], [-1.67, 5.02, 25.19], [-5.02, 1.67, 7.26], [-3.34, 3.35, 7.58], [-3.34, 6.7, 9.57], [-3.35, 6.7, 11.55], [-5.02, 1.67, 11.91], [-3.35, 6.7, 13.84], [-1.67, 8.37, 14.21], [-5.02, 1.67, 16.2], [-5.02, 1.67, 18.2], [-3.35, 6.7, 18.57], [-5.02, 1.67, 20.5], [-3.34, 3.35, 20.87], [-3.35, 6.7, 22.87], [-3.35, 6.7, 24.85], [-5.02, 1.68, 25.13], [-8.37, 5.02, 7.26], [-6.69, 6.7, 7.58], [-10.04, 3.35, 9.57], [3.35, 6.7, 11.55], [-8.37, 5.02, 11.91], [-10.05, 3.35, 13.84], [-8.37, 5.02, 14.21], [-8.37, 5.02, 16.2], [-8.37, 5.02, 18.2], [-10.05, 3.35, 18.57], [-8.37, 5.03, 20.5], [-6.69, 6.7, 20.88], [-10.04, 3.35, 22.83], [-6.69, 10.04, 24.81], [-8.34, 5.01, 25.17], [1.68, 5.02, 7.26], [-10.04, 3.35, 7.58], [0.01, 3.35, 9.57], [-0.0, 3.35, 11.55], [1.67, 5.02, 11.91], [0.0, 3.35, 13.84], [1.67, 5.02, 14.21], [1.67, 5.02, 16.2], [1.67, 5.02, 18.2], [0.0, 3.35, 18.57], [1.68, 5.02, 20.5], [-10.04, 3.35, 20.85], [0.0, 3.33, 22.87], [0.01, 3.33, 24.86], [1.67, 5.04, 25.08], [-1.67, 1.67, 7.26], [0.01, 3.35, 7.58], [0.01, 6.7, 9.57], [-0.0, 6.7, 11.55], [-1.67, 1.67, 11.91], [0.0, 6.7, 13.84], [-1.67, 1.67, 14.21], [-1.67, 1.67, 16.2], [-1.67, 1.67, 18.2], [0.0, 6.7, 18.57], [-1.67, 1.67, 20.5], [0.0, 3.35, 20.89], [-0.0, 6.7, 22.83], [-0.01, 6.7, 24.81], [-1.67, 1.64, 25.16], [-0.33, 4.35, 48.72], [-2.01, 0.84, 48.72], [-0.79, 6.5, 48.13], [1.79, 5.39, 48.13], [-7.69, 5.96, 46.59], [-0.23, 3.7, 46.58], [1.9, 4.75, 45.99], [0.23, 1.56, 46.0], [-0.35, 4.38, 42.75], [-2.02, 0.87, 42.76], [-0.81, 6.53, 42.16], [1.78, 5.42, 42.16], [-7.71, 5.98, 40.61], [-0.25, 3.74, 40.61], [1.88, 4.78, 40.01], [0.21, 1.59, 40.02], [-0.35, 4.38, 36.8], [-2.02, 0.87, 36.8], [-0.81, 6.53, 36.21], [1.78, 5.42, 36.21], [-7.71, 5.98, 34.66], [-0.25, 3.74, 34.65], [1.88, 4.78, 34.06], [0.21, 1.59, 34.06], [-0.28, 4.13, 30.88], [1.39, 7.31, 30.85], [-0.73, 6.27, 30.26], [1.86, 5.16, 30.27], [-7.61, 5.72, 28.72], [-0.17, 3.46, 28.77], [1.94, 4.5, 28.15], [0.28, 1.33, 28.14], [-4.8, 3.23, 48.72], [-3.13, 6.42, 48.72], [-5.26, 5.38, 48.13], [-2.67, 4.28, 48.13], [-2.11, 1.49, 46.59], [-4.7, 2.58, 46.58], [-2.57, 3.63, 45.99], [-0.89, 7.14, 46.0], [-4.81, 3.26, 42.75], [-3.14, 6.45, 42.76], [-5.27, 5.41, 42.16], [-2.69, 4.3, 42.16], [-2.13, 1.51, 40.61], [-4.72, 2.62, 40.61], [-2.58, 3.66, 40.01], [-0.91, 7.17, 40.02], [-4.81, 3.26, 36.8], [-3.14, 6.45, 36.8], [-5.27, 5.41, 36.21], [-2.69, 4.3, 36.21], [-2.13, 1.51, 34.66], [-4.72, 2.62, 34.65], [-2.58, 3.66, 34.06], [-0.91, 7.17, 34.06], [-4.73, 3.03, 30.85], [-3.06, 6.2, 30.89], [-5.2, 5.18, 30.28], [-2.62, 4.06, 30.26], [-2.06, 1.25, 28.69], [-4.63, 2.38, 28.71], [-2.51, 3.41, 28.13], [-0.84, 6.91, 28.13], [-5.91, 8.81, 48.72], [-7.59, 5.3, 48.72], [0.32, 0.91, 48.13], [-7.14, 3.16, 48.13], [-3.23, 7.07, 46.59], [-5.82, 8.17, 46.58], [-7.03, 2.51, 45.99], [-5.35, 6.03, 46.0], [-5.93, 8.84, 42.75], [-7.61, 5.34, 42.76], [0.31, 0.95, 42.16], [-7.15, 3.19, 42.16], [-3.24, 7.09, 40.61], [-5.83, 8.2, 40.61], [-7.05, 2.55, 40.01], [-5.37, 6.05, 40.02], [-5.93, 8.84, 36.8], [-7.61, 5.34, 36.8], [0.31, 0.95, 36.21], [-7.15, 3.19, 36.21], [-3.24, 7.09, 34.66], [-5.83, 8.2, 34.65], [-7.05, 2.55, 34.06], [-5.37, 6.05, 34.06], [-5.85, 8.6, 30.85], [-7.53, 5.09, 30.86], [-9.67, 4.03, 30.26], [-7.07, 2.96, 30.25], [-3.17, 6.88, 28.77], [-5.77, 7.96, 28.71], [-3.61, 9.01, 28.13], [-5.27, 5.84, 28.15]], "largest_force_eV_per_A": 0.038}, "run_times": ["structure search with the learned potential PET-MAD and D3 (201 atoms): 453 s on 16 vCPUs (AMD EPYC).", "r²SCAN+rVV10 potentials and edges of a bulk crystal in our DFT code, 2 runs (5 to 8 atoms): 3 to 4 s each on 16 vCPUs (AMD EPYC).", "HSE06 band edges of a bulk crystal in our DFT code, 2 runs (5 to 8 atoms): 5 to 7 s each on 16 vCPUs (AMD EPYC).", "r²SCAN+rVV10 relaxation of a slab in our DFT code, 3 runs (96 to 201 atoms): 78 to 225 s each on 16 vCPUs (AMD EPYC).", "r²SCAN+rVV10 single point of a slab in our DFT code, 3 runs (96 to 201 atoms): 63 to 352 s each on 16 vCPUs (AMD EPYC, Intel Xeon)."]}